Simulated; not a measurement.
{"formula": "Fr2LiTaTe4", "space_group": "Fddd", "property": "orbital make-up of the electronic states", "method": {"name": "r²SCAN+rVV10, with Löwdin's projections of the states", "program": "our DFT code", "known_error": "In our tests on 61 crystals, our DFT code and VASP agreed within 0.05 eV on a centre and 1 point on a share nine times in ten, but another choice of orbitals often changes a share by 10 to 60% of itself, and typically moves a centre by 0.1 eV, or by 0.3 for an early metal's d and 0.7 for a metal's p."}, "notes": ["Our DFT code projects the states on free atoms' orbitals, made orthogonal by Löwdin's method, and our own script averages over energy, so counts and shares are approximate.", "A shell's centre is the mean energy of the middle 80% of its filled states, over all its element's atoms, and its marks are the means around their 10% and 90% points. Its count includes its share of the bonds, so a formally empty shell has one too.", "Energies are from the valence-band top, and states are counted down to −17 eV. A shell may have gaps between its marks, so its centre is a mean and needn't be a level. Weight in a distant band can pull a mark far out, and the centre too.", "The shares of the highest filled and the lowest empty state are means over any states that are degenerate with them. Those within 0.3 eV can differ, since a flatter band nearby can outweigh that state.", "The rest of the states lies in shells that aren't named, such as most elements' outer s, or in no orbital, as between the atoms. Most metals' empty p shells aren't projected on, so their neighbours' counts and shares take in part of that weight.", "These states are calculated without spin–orbit coupling, which would split Ta 5d and Te 5p.", "The remaining notes are on the crystal's structure and ground state.", "Nearly all the compounds of Fr from which the hull is built are copies of like elements' compounds, so a missing competing phase is likelier than usual.", "The gap in r²SCAN+rVV10 is typically 20 to 30% too narrow, by our tests."], "values": {"filled_shells": {"Ta 5d": {"electrons_per_atom": 3.8, "centre_eV": -2.03, "lower_mark_eV": null, "upper_mark_eV": -1.5}, "Te 5s": {"electrons_per_atom": 1.8, "centre_eV": -10.18, "lower_mark_eV": -10.7, "upper_mark_eV": -8.7}, "Te 5p": {"electrons_per_atom": 4.7, "centre_eV": -1.59, "lower_mark_eV": -2.8, "upper_mark_eV": -0.4}}, "shares_within_0.3_eV_of_the_valence_band_top_percent": {"Te 5p": 95, "Ta 5d": 2, "the rest": 3}, "shares_within_0.3_eV_of_the_conduction_band_bottom_percent": {"Ta 5d": 66, "Te 5p": 22, "Te 5s": 1, "the rest": 11}, "shares_of_the_highest_filled_state_percent": {"Te 5p": 96, "Ta 5d": 2, "the rest": 2}, "shares_of_the_lowest_empty_state_percent": {"Ta 5d": 71, "Te 5p": 15, "the rest": 14}}, "structure": {"origin_choice": 2, "cell": {"a": 6.576, "b": 14.961, "c": 27.268}, "sites": [["Fr", "16g", 0.125, 0.125, 0.3026], ["Li", "8a", 0.125, 0.125, 0.125], ["Ta", "8b", 0.125, 0.125, 0.625], ["Te", "32h", 0.1078, 0.2751, 0.8202]], "relaxed_in": "r²SCAN+rVV10", "starting_structure": "a guess, made by putting other elements into another crystal's structure, with its cell estimated from like compounds, by learned potentials and a fit to DFT's volumes"}, "ground_state": {"method": "r²SCAN+rVV10", "program": "our DFT code", "energy_above_hull_meV_per_atom": 0, "magnetic_order": "none"}, "notes_on_the_results": {"notes": ["Part of Ta 5d lies far down, among the s bands, which pull its lower mark down to −5.6 eV, so that isn't given as a value."]}, "run_times": {"this_property": ["Our DFT code, r²SCAN+rVV10 single point with density of states (16 atoms, 5×5×5 k-mesh, 10×10×10 k-mesh for the density of states): 4.0 min on 16 vCPUs (Intel Xeon)."]}}